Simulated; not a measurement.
{"material": "Cmcm Gd₃NbO₇(100) on Fm-3m CaF₂(110)", "family": "junctions of semiconductors and insulators", "design": {"substrate": "CaF2", "film": "Gd3NbO7", "fit": 1}, "method": "One abrupt interface between two stoichiometric slabs in vacuum, at 0 K, with the film strained to the substrate. Indices are on the axes of each space group's standard setting. Each crystal was relaxed beforehand in r²SCAN+rVV10 in VASP. The learned potential PET-MAD ranked its faces and endings, and with D3 chose the arrangement, and but for magnetic metals and some other magnets set the film's thinning and inner displacements and each slab's far face, which DFT holds as they are. r²SCAN+rVV10 in our DFT code (PAW, 480 eV, dipole correction) relaxed up to 6 Å on each side of the interface, and the same atoms of each slab alone, for up to three pairs of endings. The values are those of the pair with the highest work of separation less the cost of its two cuts, which is the potential's less what the bare slabs gain in DFT. Band edges are those of the unstrained bulk crystals in HSE06, plus any spin–orbit shift from r²SCAN in VASP, lined up by the atoms' potentials in each slab's middle, and followed to the interface along any field there.", "check_against_measurements": {"summary": "The valence offsets were compared with published measurements on 103 pairs, whatever face was measured, and the conduction offsets on 40, many of them derived from measured gaps. They were 0.91 and 0.93 eV off (root mean square). Half of the valence offsets were within 0.38 eV, but 19 missed by over 1 eV, and the worst by 3.9 eV. Sorted afterwards, those with a face that is said to be made neutral by a partly filled plane, or with a warning of a field, did no better than predicting no change, and those with a gap of over 6 eV were about 1.2 eV off. The work and the dipole are unchecked. About a fifth of the library was added after this comparison: most of its magnets, ordered alloys and semimetals, every crystal of over 24 atoms, and those with Pr, Nd or a noble gas.", "properties": {"valence offset": {"bar": "missed, with a mean error in a change of 0.92 eV, against a bar of 0.35 and 1.76 for predicting no change", "least_change_taken_as_resolved": "0.95 eV"}, "conduction offset": {"bar": "missed, with a mean error in a change of 0.70 eV, against a bar of 0.35 and 1.42 for predicting no change", "least_change_taken_as_resolved": "0.95 eV"}}}, "known_limit": "Where our DFT code holds a lanthanide's 4f shell in the core, it uses pslibrary's PAW files with an added f projector. That projector was set by agreement with VASP, so a repeat in VASP isn't wholly independent. Our DFT code often warns that a k-mesh, which is shifted off Γ, lacks the crystal's symmetry. For 107 bulk crystals with that warning, the HSE06 gaps were within 0.1 eV of VASP's. Its effect on the slabs is untested.", "warnings": ["The 4f electrons of Gd are held in the core, as for a trivalent atom, by pslibrary's PAW files with an added f projector that was set by agreement with VASP.", "Nothing tests how far the two crystals would react in time, or whether this interface could be grown. Other faces, endings or oxygen contents can give very different values."], "caution": "Some of these results are doubtful; see the notes after them.", "substrate": {"formula": "CaF2", "space_group": "Fm-3m", "lattice_lengths_A": [5.427, 5.427, 5.427], "face": "(110)", "cells_in_the_ending": 1, "outer_planes_before_relaxing": "CaF₂, CaF₂ at 1.9 Å", "on_the_relaxed_bare_face": "each element's outermost atom lies at a depth of 0.0 Å for F and 0.2 Å for Ca", "hse06_gap_eV": 9.49, "r2scan_rvv10_gap_without_spin_orbit_coupling_eV": 7.94, "spin_orbit_coupling_included": false, "bare_ionisation_energy_eV": 8.78, "bare_electron_affinity_eV": -0.71}, "film": {"formula": "Gd3NbO7", "space_group": "Cmcm", "lattice_lengths_A": [7.429, 10.543, 7.512], "face": "(100)", "cells_in_the_ending": 1, "outer_planes_before_relaxing": "O, Gd₂O₃ at 0.7 Å, Gd₂Nb₂O₆ at 2.3 Å (the cut goes through a plane of Gd₂O₄, and leaves it partly filled, with O)", "on_the_relaxed_bare_face": "each element's outermost atom lies at a depth of 0.0 Å for O, 0.3 Å for Gd and 2.1 Å for Nb", "note": "The lattice lengths are the unstrained crystal's, and the bare levels the strained film's.", "hse06_gap_eV": 4.26, "r2scan_rvv10_gap_without_spin_orbit_coupling_eV": 3.24, "spin_orbit_coupling_included": true, "bare_ionisation_energy_eV": 5.59, "bare_electron_affinity_eV": 1.33}, "fit": "1 cell of Gd₃NbO₇(100) on 4 of CaF₂(110), with [001] along [1-10], in 83.3 Å² and 230 atoms; the film is strained by +2.9% and +2.2% in the plane and −0.5% along its normal", "values": {"valence_offset_eV": 2.91, "conduction_offset_eV": -2.32, "work_of_separation_J_per_m2": 1.25, "shortest_distance_across_A": 2.16, "interface_dipole_eV": -0.28, "alignment": "straddling (type I), with the lower conduction edge in Gd₃NbO₇ and the higher valence edge in Gd₃NbO₇"}, "standard_errors": {}, "definitions": {"valence_offset_eV": "The film's valence edge less the substrate's.", "conduction_offset_eV": "The film's conduction edge less the substrate's.", "work_of_separation_J_per_m2": "The energy to part the interface into two relaxed slabs, with the film still strained.", "shortest_distance_across_A": "The shortest distance between an atom of the substrate and one of the film.", "interface_dipole_eV": "How far joining raises the film's levels against the substrate's, from where a common vacuum level puts them."}, "search": ["the learned potential PET-MAD, with D3's dispersion, relaxed 30 placings of 3 pairs of endings, and has a work of separation of 1.39 J/m² for this one", "CaF₂ ends, before relaxing and in one cell of its face, in CaF₂, CaF₂ at 1.9 Å", "Gd₃NbO₇ ends, before relaxing and in one cell of its face, in O, Gd₂O₃ at 0.7 Å, Gd₂Nb₂O₆ at 2.3 Å (the cut goes through a plane of Gd₂O₄, and leaves it partly filled, with O)", "the potential has no spin, and was given Y in place of Gd"], "other_endings": ["in the same DFT with Gd₃NbO₇ ending in Gd₂, O₄ at 0.5 Å, Gd₂Nb₂O₆ at 2.0 Å (the cut goes through a plane of Gd₄O₄, and leaves it partly filled, with Gd₂), which ranks 0.11 J/m² behind: valence offset +3.12 eV, conduction offset −2.12 eV, dipole −0.87 eV and work of separation 1.20 J/m², with a bare ionisation energy of 4.79 eV for Gd₃NbO₇ and Gd–F nearest across (its joined cell's furthest atom, of Gd, moved 0.69 Å; less sure, for a field in a slab and a slab that may have changed form)", "in the same DFT with Gd₃NbO₇ ending in Gd₂O₄, Gd₂Nb₂O₆ at 1.7 Å (the cut goes through a plane of Gd₄O₄, and leaves it partly filled, with Gd₂O₄), which ranks 0.17 J/m² behind: valence offset +3.01 eV, conduction offset −2.22 eV, dipole −0.83 eV and work of separation 1.13 J/m², with a bare ionisation energy of 4.94 eV for Gd₃NbO₇ and Gd–F nearest across (its joined cell's furthest atom, of Gd, moved 0.71 Å; less sure, for a field in a slab and a slab that may have changed form)"], "bonding": "shortest distance across 2.16 Å (O–Ca, the film's atom first); contacts within 1.17 times their covalent radii and 0.7 Å of both atoms' shortest: O–Ca 4.8 per nm² at 2.16–2.59 Å, Gd–F 4.8 per nm² at 2.29–2.33 Å", "structure": {"cell_A": [[7.675, 0.0, 0.0], [0.0, 10.854, 0.0], [0.0, 0.0, 51.2]], "symbols": "Ca F F Ca F F Ca F F Ca F F Ca F F Ca F F Ca F F Ca F F Ca F F Ca F F Ca F F Ca F F Ca F F Ca F F Ca F F Ca F F Ca F F Ca F F Ca F F Ca F F Ca F F Ca F F Ca F F Ca F F Ca F F Ca F F Ca F F Ca F F Ca F F Ca F F Ca F F Ca F F Ca F F Ca F F Ca F F Ca F F Ca F F Ca F F Ca F F Ca F F O Gd Gd O O O Gd Gd Nb Nb O O O O O O O O O O Gd Gd Gd Gd O O O O Gd Gd Nb Nb O O O O O O O O O O Gd Gd Gd Gd O O O O Gd Gd Nb Nb O O O O O O O O O O Gd Gd Gd Gd O O O O Gd Gd Nb Nb O O O O O O O O O O Gd Gd Gd Gd O O O O Gd Gd Nb Nb O O O O O O O O O Gd Gd O", "substrate_atoms": 120, "positions_from_the_learned_potential_A": [[1.92, 2.71, 6.93], [0.0, 4.0, 6.75], [0.0, 1.43, 6.74], [0.0, 10.85, 8.6], [1.92, 1.35, 8.7], [1.92, 4.08, 8.7], [1.92, 2.71, 10.62], [0.0, 4.07, 10.58], [0.0, 1.35, 10.58], [0.0, 0.0, 12.51], [1.92, 1.36, 12.51], [1.92, 4.07, 12.51], [1.92, 2.71, 14.43], [0.0, 4.07, 14.43], [0.0, 1.36, 14.43], [0.0, 0.0, 16.35], [1.92, 1.36, 16.35], [1.92, 4.07, 16.35], [1.92, 2.71, 18.27], [0.0, 4.07, 18.27], [0.0, 1.36, 18.27], [0.01, 10.84, 20.18], [1.92, 1.36, 20.16], [1.92, 4.1, 20.15], [1.93, 2.78, 22.0], [0.05, 4.08, 22.12], [0.16, 1.38, 22.15], [0.11, 0.04, 24.01], [2.11, 1.38, 24.54], [1.91, 3.94, 24.05], [1.92, 8.14, 6.93], [0.0, 9.43, 6.75], [0.0, 6.85, 6.74], [0.0, 5.43, 8.6], [1.92, 6.78, 8.7], [1.92, 9.5, 8.7], [1.92, 8.14, 10.62], [0.0, 9.5, 10.58], [0.0, 6.78, 10.58], [0.0, 5.43, 12.51], [1.92, 6.78, 12.51], [1.92, 9.5, 12.51], [1.92, 8.14, 14.43], [0.0, 9.5, 14.43], [0.0, 6.78, 14.43], [0.0, 5.43, 16.35], [1.92, 6.78, 16.35], [1.92, 9.5, 16.35], [1.92, 8.14, 18.27], [0.0, 9.5, 18.27], [0.0, 6.78, 18.27], [7.66, 5.44, 20.19], [1.91, 6.78, 20.26], [1.89, 9.48, 20.25], [1.89, 8.07, 22.21], [7.59, 9.49, 22.2], [7.58, 6.75, 22.22], [7.66, 5.3, 24.15], [1.91, 6.6, 24.01], [2.01, 9.61, 23.86], [5.76, 2.71, 6.93], [3.84, 4.0, 6.75], [3.84, 1.43, 6.74], [3.84, 10.85, 8.6], [5.76, 1.35, 8.7], [5.76, 4.08, 8.7], [5.76, 2.71, 10.62], [3.84, 4.07, 10.58], [3.84, 1.35, 10.58], [3.84, 0.0, 12.51], [5.76, 1.36, 12.51], [5.76, 4.07, 12.51], [5.76, 2.71, 14.43], [3.84, 4.07, 14.43], [3.84, 1.36, 14.43], [3.84, 0.0, 16.35], [5.76, 1.36, 16.35], [5.76, 4.07, 16.35], [5.76, 2.71, 18.27], [3.84, 4.07, 18.27], [3.84, 1.36, 18.27], [3.83, 10.84, 20.13], [5.77, 1.34, 20.25], [5.76, 4.07, 20.22], [5.78, 2.71, 22.16], [3.8, 4.07, 22.09], [3.74, 1.38, 22.08], [3.86, 10.82, 23.78], [5.77, 1.15, 23.87], [5.74, 4.12, 23.91], [5.76, 8.14, 6.93], [3.84, 9.43, 6.75], [3.84, 6.85, 6.74], [3.84, 5.43, 8.6], [5.76, 6.78, 8.7], [5.76, 9.5, 8.7], [5.76, 8.14, 10.62], [3.84, 9.5, 10.58], [3.84, 6.78, 10.58], [3.84, 5.43, 12.51], [5.76, 6.78, 12.51], [5.76, 9.5, 12.51], [5.76, 8.14, 14.43], [3.84, 9.5, 14.43], [3.84, 6.78, 14.43], [3.84, 5.43, 16.35], [5.76, 6.78, 16.35], [5.76, 9.5, 16.35], [5.76, 8.14, 18.27], [3.84, 9.5, 18.27], [3.84, 6.78, 18.27], [3.85, 5.44, 20.17], [5.76, 6.78, 20.19], [5.78, 9.49, 20.18], [5.75, 8.12, 22.09], [3.89, 9.47, 22.0], [3.91, 6.77, 22.18], [3.86, 5.37, 24.03], [5.79, 6.74, 24.38], [5.53, 9.3, 24.18], [3.75, 0.31, 44.46], [2.89, 2.08, 44.29], [5.69, 6.92, 44.16], [4.32, 3.47, 43.5], [3.73, 6.16, 44.04], [7.48, 5.65, 44.17], [0.17, 10.65, 42.15], [4.07, 10.21, 42.57], [0.04, 5.13, 42.39], [3.78, 5.01, 42.54], [5.64, 8.57, 42.89], [1.57, 1.48, 42.8], [5.72, 5.74, 42.32], [1.86, 4.44, 42.54], [5.81, 0.63, 42.15], [1.99, 9.38, 42.28], [3.58, 6.4, 41.06], [0.27, 6.52, 41.19], [3.88, 3.73, 40.9], [7.3, 3.62, 41.33], [5.76, 7.6, 40.81], [1.83, 2.57, 40.86], [1.96, 8.01, 40.62], [5.57, 2.18, 40.67], [4.18, 9.12, 40.25], [7.37, 9.2, 40.4], [3.44, 0.97, 40.3], [0.33, 0.98, 40.29], [7.59, 5.03, 38.63], [3.76, 5.1, 39.12], [7.55, 10.52, 38.84], [3.71, 10.48, 38.93], [5.73, 3.53, 38.88], [1.89, 6.61, 38.89], [5.7, 0.34, 38.88], [1.86, 9.79, 38.89], [5.69, 6.43, 38.89], [1.86, 3.71, 38.89], [3.6, 0.99, 37.4], [0.24, 1.05, 37.56], [3.97, 9.16, 37.38], [7.34, 9.1, 37.55], [5.74, 2.2, 37.15], [1.81, 7.94, 37.15], [1.91, 2.52, 36.92], [5.65, 7.64, 36.93], [4.07, 3.68, 36.53], [7.43, 3.73, 36.69], [3.5, 6.47, 36.54], [0.14, 6.39, 36.71], [7.59, 10.46, 34.93], [3.76, 10.52, 35.43], [7.55, 5.09, 35.15], [3.71, 5.06, 35.23], [5.73, 8.95, 35.19], [1.89, 1.19, 35.19], [5.7, 5.77, 35.18], [1.86, 4.36, 35.19], [5.69, 1.0, 35.19], [1.86, 9.14, 35.19], [3.6, 6.41, 33.7], [0.24, 6.48, 33.86], [3.97, 3.74, 33.68], [7.34, 3.67, 33.85], [5.74, 7.63, 33.45], [1.81, 2.51, 33.46], [1.91, 7.94, 33.23], [5.65, 2.21, 33.23], [4.07, 9.1, 32.83], [7.43, 9.16, 32.99], [3.5, 1.04, 32.84], [0.14, 0.97, 33.01], [7.58, 5.05, 31.23], [3.77, 5.09, 31.81], [7.48, 10.51, 31.47], [3.63, 10.47, 31.55], [5.7, 3.59, 31.55], [1.91, 6.57, 31.52], [5.71, 0.41, 31.51], [1.84, 9.72, 31.51], [5.67, 6.44, 31.5], [1.85, 3.72, 31.53], [3.5, 0.94, 30.05], [0.36, 1.01, 30.19], [4.19, 9.18, 30.13], [7.26, 9.19, 30.07], [5.78, 2.18, 29.79], [1.74, 7.93, 29.74], [1.89, 2.58, 29.57], [5.66, 7.56, 29.46], [4.04, 3.6, 29.24], [7.41, 3.71, 29.33], [3.48, 6.55, 29.05], [0.08, 6.43, 29.38], [0.24, 10.76, 27.97], [3.95, 10.39, 28.29], [7.66, 5.1, 27.73], [3.86, 5.01, 28.03], [5.31, 8.69, 27.6], [1.86, 1.48, 27.62], [5.69, 5.55, 27.95], [1.86, 4.44, 28.06], [5.81, 0.77, 28.19], [1.97, 9.44, 28.26], [0.16, 6.57, 26.59], [3.66, 4.51, 26.21], [7.66, 3.9, 26.26], [6.5, 8.24, 25.94], [1.95, 3.02, 26.12], [7.6, 10.01, 26.01]], "relaxed_positions_A": [[1.92, 2.71, 6.93], [0.0, 4.0, 6.75], [0.0, 1.43, 6.74], [0.0, 10.85, 8.6], [1.92, 1.35, 8.7], [1.92, 4.08, 8.7], [1.92, 2.71, 10.62], [0.0, 4.07, 10.58], [0.0, 1.35, 10.58], [0.0, 0.0, 12.51], [1.92, 1.36, 12.51], [1.92, 4.07, 12.51], [1.92, 2.71, 14.43], [0.0, 4.07, 14.43], [0.0, 1.36, 14.43], [0.0, 0.0, 16.35], [1.92, 1.36, 16.35], [1.92, 4.07, 16.35], [1.92, 2.71, 18.27], [0.0, 4.07, 18.27], [0.0, 1.36, 18.27], [0.0, 10.84, 20.19], [1.92, 1.35, 20.14], [1.92, 4.08, 20.15], [1.93, 2.77, 22.02], [0.05, 4.07, 22.1], [0.13, 1.38, 22.11], [0.09, 0.04, 23.98], [2.08, 1.41, 24.43], [1.92, 3.97, 24.01], [1.92, 8.14, 6.93], [0.0, 9.43, 6.75], [0.0, 6.85, 6.74], [0.0, 5.43, 8.6], [1.92, 6.78, 8.7], [1.92, 9.5, 8.7], [1.92, 8.14, 10.62], [0.0, 9.5, 10.58], [0.0, 6.78, 10.58], [0.0, 5.43, 12.51], [1.92, 6.78, 12.51], [1.92, 9.5, 12.51], [1.92, 8.14, 14.43], [0.0, 9.5, 14.43], [0.0, 6.78, 14.43], [0.0, 5.43, 16.35], [1.92, 6.78, 16.35], [1.92, 9.5, 16.35], [1.92, 8.14, 18.27], [0.0, 9.5, 18.27], [0.0, 6.78, 18.27], [7.67, 5.43, 20.21], [1.91, 6.78, 20.22], [1.89, 9.48, 20.22], [1.9, 8.07, 22.19], [7.59, 9.48, 22.15], [7.6, 6.76, 22.18], [7.66, 5.32, 24.19], [1.92, 6.62, 23.95], [2.01, 9.64, 23.81], [5.76, 2.71, 6.93], [3.84, 4.0, 6.75], [3.84, 1.43, 6.74], [3.84, 10.85, 8.6], [5.76, 1.35, 8.7], [5.76, 4.08, 8.7], [5.76, 2.71, 10.62], [3.84, 4.07, 10.58], [3.84, 1.35, 10.58], [3.84, 0.0, 12.51], [5.76, 1.36, 12.51], [5.76, 4.07, 12.51], [5.76, 2.71, 14.43], [3.84, 4.07, 14.43], [3.84, 1.36, 14.43], [3.84, 0.0, 16.35], [5.76, 1.36, 16.35], [5.76, 4.07, 16.35], [5.76, 2.71, 18.27], [3.84, 4.07, 18.27], [3.84, 1.36, 18.27], [3.83, 10.84, 20.15], [5.76, 1.35, 20.22], [5.76, 4.07, 20.2], [5.78, 2.72, 22.15], [3.8, 4.06, 22.07], [3.75, 1.37, 22.07], [3.86, 10.83, 23.79], [5.76, 1.18, 23.86], [5.75, 4.15, 23.87], [5.76, 8.14, 6.93], [3.84, 9.43, 6.75], [3.84, 6.85, 6.74], [3.84, 5.43, 8.6], [5.76, 6.78, 8.7], [5.76, 9.5, 8.7], [5.76, 8.14, 10.62], [3.84, 9.5, 10.58], [3.84, 6.78, 10.58], [3.84, 5.43, 12.51], [5.76, 6.78, 12.51], [5.76, 9.5, 12.51], [5.76, 8.14, 14.43], [3.84, 9.5, 14.43], [3.84, 6.78, 14.43], [3.84, 5.43, 16.35], [5.76, 6.78, 16.35], [5.76, 9.5, 16.35], [5.76, 8.14, 18.27], [3.84, 9.5, 18.27], [3.84, 6.78, 18.27], [3.84, 5.43, 20.18], [5.76, 6.78, 20.17], [5.78, 9.49, 20.16], [5.75, 8.11, 22.08], [3.89, 9.48, 21.99], [3.9, 6.77, 22.12], [3.86, 5.38, 23.99], [5.76, 6.76, 24.26], [5.54, 9.33, 24.1], [3.73, 0.32, 44.49], [2.87, 2.09, 44.32], [5.68, 6.93, 44.19], [4.3, 3.48, 43.53], [3.72, 6.17, 44.07], [7.47, 5.66, 44.21], [0.16, 10.66, 42.18], [4.05, 10.22, 42.6], [0.03, 5.14, 42.42], [3.76, 5.02, 42.57], [5.62, 8.58, 42.93], [1.55, 1.49, 42.83], [5.7, 5.75, 42.35], [1.85, 4.45, 42.58], [5.79, 0.64, 42.18], [1.98, 9.38, 42.31], [3.56, 6.41, 41.09], [0.25, 6.53, 41.22], [3.86, 3.74, 40.93], [7.29, 3.63, 41.36], [5.75, 7.61, 40.84], [1.82, 2.58, 40.9], [1.95, 8.02, 40.65], [5.55, 2.19, 40.7], [4.16, 9.13, 40.28], [7.35, 9.21, 40.43], [3.43, 0.97, 40.33], [0.32, 0.99, 40.33], [7.58, 5.04, 38.66], [3.74, 5.11, 39.16], [7.53, 10.53, 38.88], [3.69, 10.49, 38.96], [5.71, 3.53, 38.92], [1.88, 6.62, 38.92], [5.68, 0.35, 38.91], [1.85, 9.8, 38.92], [5.68, 6.43, 38.92], [1.84, 3.72, 38.92], [3.58, 1.0, 37.43], [0.23, 1.06, 37.59], [3.96, 9.17, 37.41], [7.32, 9.11, 37.58], [5.73, 2.21, 37.18], [1.8, 7.95, 37.19], [1.89, 2.53, 36.96], [5.63, 7.64, 36.96], [4.06, 3.68, 36.56], [7.42, 3.74, 36.72], [3.49, 6.48, 36.57], [0.12, 6.4, 36.74], [7.58, 10.47, 34.96], [3.74, 10.53, 35.46], [7.53, 5.1, 35.18], [3.69, 5.07, 35.26], [5.71, 8.96, 35.22], [1.88, 1.19, 35.22], [5.68, 5.78, 35.22], [1.85, 4.37, 35.22], [5.68, 1.01, 35.22], [1.84, 9.15, 35.22], [3.58, 6.42, 33.73], [0.23, 6.48, 33.89], [3.96, 3.75, 33.71], [7.32, 3.68, 33.88], [5.73, 7.64, 33.48], [1.8, 2.52, 33.49], [1.89, 7.95, 33.26], [5.63, 2.22, 33.27], [4.06, 9.11, 32.87], [7.42, 9.16, 33.02], [3.49, 1.05, 32.87], [0.12, 0.97, 33.04], [7.58, 5.08, 31.26], [3.77, 5.09, 31.82], [7.53, 10.52, 31.5], [3.68, 10.49, 31.57], [5.7, 3.63, 31.55], [1.88, 6.55, 31.53], [5.7, 0.38, 31.54], [1.83, 9.77, 31.53], [5.66, 6.47, 31.47], [1.85, 3.72, 31.52], [3.5, 0.97, 30.07], [0.32, 1.03, 30.2], [4.12, 9.19, 30.11], [7.25, 9.23, 30.07], [5.77, 2.17, 29.8], [1.77, 7.97, 29.76], [1.89, 2.6, 29.57], [5.65, 7.59, 29.46], [4.05, 3.64, 29.23], [7.4, 3.74, 29.3], [3.47, 6.57, 29.02], [0.11, 6.44, 29.32], [0.18, 10.76, 27.95], [3.87, 10.46, 28.23], [7.64, 5.12, 27.73], [3.85, 5.03, 28.01], [5.3, 8.75, 27.57], [1.92, 1.42, 27.59], [5.69, 5.57, 27.92], [1.87, 4.45, 28.02], [5.76, 0.84, 28.1], [1.92, 9.41, 28.16], [0.14, 6.52, 26.48], [3.68, 4.56, 26.17], [7.66, 3.89, 26.25], [6.47, 8.23, 25.9], [1.97, 3.02, 26.1], [7.57, 10.02, 25.94]], "largest_force_eV_per_A": 0.036}, "notes_on_the_results": {"warnings": ["The slab of Gd₃NbO₇ carries a field, by which its levels are put 0.22 eV lower at the interface than in its middle. The values are less sure for that.", "Gd₃NbO₇'s bare levels, and so the dipole, are those of its partly filled plane, and may be far from a real surface's. So may the line-up, where the crystals hardly bond.", "In the joined cell, through much of the slab of Gd₃NbO₇, some distances between neighbours have changed by about 0.3 Å beyond any strain, so it may no longer have the structure that is named."]}, "run_times": ["structure search with the learned potential PET-MAD and D3 (230 atoms): 964 s on 16 vCPUs (AMD EPYC).", "r²SCAN+rVV10 potentials and edges of a bulk crystal in our DFT code (3 atoms): 9 s on 16 vCPUs (Intel Xeon).", "HSE06 band edges of a bulk crystal in our DFT code (3 atoms): 5 s on 16 vCPUs (Intel Xeon).", "r²SCAN+rVV10 potentials and edges of a bulk crystal in our DFT code (22 atoms): 8 s on 16 vCPUs (AMD EPYC).", "HSE06 band edges of a bulk crystal in our DFT code (22 atoms): 48 s on 60 vCPUs (AMD EPYC).", "r²SCAN+rVV10 relaxation of a slab in our DFT code, 8 runs (110 to 230 atoms): 405 to 3,835 s each on 16 vCPUs (AMD EPYC, Intel Xeon).", "r²SCAN+rVV10 single point of a slab in our DFT code, 6 runs (110 to 230 atoms): 142 to 1,023 s each on 16 vCPUs (AMD EPYC).", "r²SCAN+rVV10 relaxation of a slab in our DFT code (120 atoms): 68 s on 16 vCPUs (AMD EPYC).", "r²SCAN+rVV10 single point of a slab in our DFT code (120 atoms): 91 s on 16 vCPUs (AMD EPYC)."]}